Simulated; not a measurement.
{"formula": "FrGd2F7", "space_group": "Cmmm", "property": "orbital make-up of the electronic states", "method": {"name": "r²SCAN, with Löwdin's projections of the states", "program": "our DFT code", "known_error": "In our tests on 61 crystals, our DFT code and VASP agreed within 0.05 eV on a centre and 1 point on a share nine times in ten, but another choice of orbitals often changes a share by 10 to 60% of itself, and typically moves a centre by 0.1 eV, or by 0.3 for an early metal's d and 0.7 for a metal's p."}, "notes": ["Our DFT code projects the states on free atoms' orbitals, made orthogonal by Löwdin's method, and our own script averages over energy, so counts and shares are approximate.", "A shell's centre is the mean energy of the middle 80% of its filled states, over all its element's atoms, and its marks are the means around their 10% and 90% points. Its count includes its share of the bonds, so a formally empty shell has one too.", "What a shell has below the lowest energy that is counted, as in the 2s bands of N, O and F, is left out, so its count can be short.", "r²SCAN puts Gd's filled 4f states about 3 eV too high, and its empty ones too low.", "Energies are from the valence-band top, and states are counted down to −12 eV. A shell may have gaps between its marks, so its centre is a mean and needn't be a level. Weight in a distant band can pull a mark far out, and the centre too.", "The shares of the highest filled and the lowest empty state are means over any states that are degenerate with them. Those within 0.3 eV can differ, since a flatter band nearby can outweigh that state.", "The rest of the states lies in shells that aren't named, such as most elements' outer s, or in no orbital, as between the atoms. Most metals' empty p shells aren't projected on, so their neighbours' counts and shares take in part of that weight.", "The d shell of Gd is wide enough to take in part of the neighbours' states, so its weight in the filled states can be too high.", "These states are calculated without spin–orbit coupling, which would split Gd 4f.", "The remaining notes are on the crystal's structure and ground state.", "Nearly all the compounds of Fr from which the hull is built are copies of like elements' compounds, so a missing competing phase is likelier than usual.", "The gap of a halide in r²SCAN is typically 25 to 35% too narrow, by our tests.", "With spin–orbit coupling a gap in r²SCAN is usually too narrow, so it needn't be nearer the real one than the gap without.", "r²SCAN can choose the wrong magnetic order, or give one to a crystal that really has none."], "caution": "The crystal's structure or ground state is in some doubt; see the notes after the results.", "structure": {"cell": {"a": 7.139, "b": 11.801, "c": 4.487}, "sites": [["Fr", "2a", 0, 0, 0], ["Gd", "4j", 0, 0.3086, 0.5], ["F", "2c", 0.5, 0, 0.5], ["F", "4i", 0, 0.2989, 0], ["F", "8q", 0.1886, 0.1494, 0.5]], "relaxed_in": "r²SCAN", "starting_structure": "a guess, made by putting other elements into another crystal's structure, with its cell estimated from like compounds, by learned potentials and a fit to DFT's volumes"}, "values": {"filled_shells": {"Gd 5d": {"electrons_per_atom": 0.9, "centre_eV": -2.23, "lower_mark_eV": -3.3, "upper_mark_eV": -1.2}, "Gd 4f": {"electrons_per_atom": 7.1, "centre_eV": -0.66, "lower_mark_eV": -1.6, "upper_mark_eV": -0.2}, "F 2p": {"electrons_per_atom": 5.6, "centre_eV": -1.49, "lower_mark_eV": -2.7, "upper_mark_eV": -0.4}}, "shares_within_0.3_eV_of_the_valence_band_top_percent": {"F 2p": 49, "Gd 4f": 48, "the rest": 3}, "shares_within_0.3_eV_of_the_conduction_band_bottom_percent": {"Gd 4f": 98, "F 2p": 1, "the rest": 1}, "shares_of_the_highest_filled_state_percent": {"F 2p": 63, "Gd 4f": 35, "Gd 5d": 1, "the rest": 2}, "shares_of_the_lowest_empty_state_percent": {"Gd 4f": 99, "the rest": 1}}, "ground_state": {"method": "r²SCAN", "program": "our DFT code", "energy_above_hull_meV_per_atom": 0, "magnetic_order": "antiferromagnetic", "kind_of_order_is_decided_in_this_method": false}, "notes_on_the_results": {"notes": ["The remaining notes are on the crystal's structure and ground state.", "The magnetic order is undecided, since the lowest states are too close to rank with confidence.", "The gap depends on the order: in r²SCAN and on the same k-points, another state, with a net moment of 14.0 μB per formula unit, has a gap that is 0.08 eV narrower."]}, "run_times": {"this_property": ["Our DFT code, r²SCAN single point with density of states (20 atoms, 5×5×5 k-mesh, 10×10×10 k-mesh for the density of states, spin-polarised): 1.8 min on 16 vCPUs (Intel Xeon)."]}}